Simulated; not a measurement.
{"title": "Diffusion of Fe through C49 TiSi₂, as an interstitial", "series": ["Fe in silicides, between the sites", "Guests in C49 TiSi₂, between the sites"], "method": "Plane-wave PAW DFT in our DFT code, in a neutral periodic cell of the ideal crystal, of fixed size, at 0 K, with no zero-point energy or spin–orbit coupling. The learned potentials PET-MAD-S 1.6 and PET-OMat-S 1.0 proposed starting structures, and give none of the values. r²SCAN relaxed them with quicker settings: a 2×2×2 k-mesh, a smearing of 0.2 eV, coarser grids, larger cores for a host's late metals, and plane waves that fade out around 390 eV. r²SCAN's energies are single points at those structures, on a 5×5×5 mesh (interpolated from a coarser one) with that cutoff at 510 eV and a search for lower electronic and magnetic states, and are extrapolated from a smearing of 0.1 eV to none. PBEsol, RPBE and optB86b-vdW gave single points on the coarse mesh, with spin only where r²SCAN has moments and with those structures stretched to each one's own lattice, and take r²SCAN's correction for the mesh.", "search": "As the barrier was high, each potential led a search of its own. In the one that is kept, the potential found 14 forms and tried 81 paths between them. Over both, r²SCAN made 48 relaxations, screened the saddles that could matter by single points, and made 48 climbing-image elastic bands, from bent starts. No saddle's vibrations were calculated. The search lets the guest push out a host atom that stays near, but adds no other defect to the ideal crystal. This is diffusion through the perfect lattice, while in a real film grain boundaries are often much faster.", "definitions": "The migration barrier is the highest saddle of the lowest path found on which the guest can travel without end, over the defect's lowest form. The highest saddle over the guest's own element is the solution energy plus the barrier. The guest comes from body-centred cubic Fe, whose atoms' moments, in μB, are 2.6 in r²SCAN, 2.1 in PBEsol, 2.2 in RPBE and 2.1 in optB86b-vdW. A relaxation volume is by how much the defect would swell the crystal at a fixed shape (which the bulk modulus also assumes), and directions are on the conventional cell's three axes.", "known_errors": "Interstitials' barriers in compounds haven't been checked against measurements. In tests, a final mesh 1.6 times as dense moved 9 barriers by 0.01 eV on average (0.4% of their size, and 0.03 eV at most), and 21 vacancies' formation energies by 0.03 eV on average (1.4% of their size, and 0.13 eV at most). Cells of twice the size moved 14 barriers by 0.09 eV on average (3.0% of their size, and 0.39 eV at most), and 12 vacancies' formation energies by 0.07 eV on average (2.3% of their size, and 0.29 eV at most). VASP in our DFT code's place moved 7 barriers by 0.01 eV on average (0.3% of their size, and 0.02 eV at most), and 4 vacancies' formation energies by 0.01 eV on average (0.3% of their size, and 0.02 eV at most). The search can miss a lower path or form. Of 53 routes that a test searched again, twice as hard and with other potentials, 4 ended with a saddle or a resting form over 0.1 eV lower, and 2 with one that much higher, by up to 23% of the barrier. ", "doubts": ["Some of these results are doubtful; see the notes after them."], "host": {"name": "C49 TiSi₂", "structure": "ZrSi₂ type (C49)", "space_group": "Cmcm (63)", "r²SCAN lattice constants, Å": [3.527, 13.514, 3.565], "r²SCAN bulk modulus, GPa": 139, "supercell": "120 sites, at least 13.2 Å from their images", "formation energy, eV per atom": {"r²SCAN": -0.55, "PBEsol": -0.67, "RPBE": -0.52, "optB86b-vdW": -0.57}, "r²SCAN mean Bader charges, e": {"Ti": 1.25, "Si": -0.62}, "r²SCAN chemical potentials, in eV from the pure elements'": {"Ti-rich (where Si vacancies cost nothing)": {"Ti": -0.25, "Si": -0.7}, "Si-rich": {"Ti": -1.66, "Si": 0.0}}}, "values": {"migration barrier, eV": {"r²SCAN": 4.04, "PBEsol": 3.82, "RPBE": 3.71, "optB86b-vdW": 3.64}, "solution energy, eV": {"r²SCAN": 0.4, "PBEsol": -0.03, "RPBE": 0.0, "optB86b-vdW": -0.03}, "highest saddle over the guest's own element, eV": {"r²SCAN": 4.43, "PBEsol": 3.79, "RPBE": 3.71, "optB86b-vdW": 3.61}, "directions": "That barrier is for travel along [1 0 0] or any equivalent.", "migration barrier within the (0 1 0) plane or any equivalent (an upper bound), eV": {"r²SCAN": 4.09, "PBEsol": 4.06, "RPBE": 3.77, "optB86b-vdW": 3.94}, "migration barrier in all three dimensions (an upper bound), eV": {"r²SCAN": 4.12, "PBEsol": 4.06, "RPBE": 3.79, "optB86b-vdW": 3.94}, "agreement": "r²SCAN, PBEsol, RPBE and optB86b-vdW put the migration barrier from 3.64 to 4.04 eV, a spread of 10% of r²SCAN's value."}, "rates": {"about": "Each is log₁₀ of a rate in s⁻¹, as ν exp(−E/kT) with that functional's energy. ν is 10 THz, the frequency in a sine-shaped well of the limiting hop's r²SCAN height, length and mass. That leaves out the entropy and the number of equivalent hops, which can add two or more decades, and an error of 0.1 eV is 0.75 decades at 400 °C.", "one interstitial's passages over the highest saddle": {"100 °C": {"r²SCAN": -41.6, "PBEsol": -38.6, "RPBE": -37.1, "optB86b-vdW": -36.2}, "400 °C": {"r²SCAN": -17.2, "PBEsol": -15.6, "RPBE": -14.8, "optB86b-vdW": -14.3}, "800 °C": {"r²SCAN": -6.0, "PBEsol": -5.0, "RPBE": -4.4, "optB86b-vdW": -4.1}}}, "the lowest form, in r²SCAN": {"form": "The guest lies off the sites, 1.88 Å from the nearest.", "guest's nearest atoms' distances, Å": {"Si": [2.11, 2.12, 2.12, 2.13, 2.13]}, "guest's Bader charge, e": -1.86, "guest's Bader volume, Å³": 14.5, "guest's moment, μB": 0.0, "relaxation volume, Å³": 14.4, "atoms around the guest (x y z from it, Å)": "Si 0.00 2.11 0.00; Si -1.98 -0.76 0.00; Si 1.98 -0.76 0.00; Si 0.00 -0.78 1.98; Si 0.00 -0.78 -1.98; Ti 0.00 -2.75 0.00; Ti -1.77 1.27 1.81; Ti -1.77 1.27 -1.81; Ti 1.77 1.27 1.81; Ti 1.77 1.27 -1.81"}, "the highest saddle, in r²SCAN": {"on a hop in which": "the guest moves 1.87 Å", "guest's nearest atoms' distances, Å": {"Ti": [2.02, 2.24], "Si": [2.09, 2.11, 2.21, 2.59]}, "guest's Bader charge, e": -1.32, "guest's Bader volume, Å³": 13.7, "guest's moment, μB": 0.0, "relaxation volume, Å³": 20.4, "atoms around the guest (x y z from it, Å)": "Ti 0.29 -0.56 1.92; Si 0.22 2.05 -0.36; Si -1.75 -1.15 -0.26; Si 1.96 -0.99 -0.21; Ti 0.24 -0.45 -2.18; Si -1.49 1.53 1.47; Si 1.91 1.55 1.53; Si -1.57 1.58 -2.00; Ti 0.18 -3.15 -0.21; Si 1.99 1.61 -2.05; Si -1.58 -2.60 1.62"}, "path": {"about": "Energies here are r²SCAN's with the quicker settings, over form A, which is the lowest with the final ones. These hops can be repeated without end, and each round advances the guest by 3.53 Å along [1 0 0] on average.", "forms": {"A": {"energy, eV": 0.0, "form": "The guest lies off the sites, 1.88 Å from the nearest."}, "B": {"energy, eV": 3.98, "form": "The guest lies off the sites, 1.32 Å from the nearest. Empty or shared site: Si (1.3 Å from the guest). An atom of Si lies off the sites, 2.05 Å from the guest."}}, "hops": [{"from": "A", "to": "B", "in which": "the guest moves 1.87 Å", "top, eV": 4.04}, {"from": "B", "to": "A", "in which": "the guest moves 1.87 Å", "top, eV": 4.04}]}, "notes_on_the_results": {"doubts": ["The final run for another saddle fell 0.08 eV into another electronic or magnetic state, and the atoms weren't relaxed again."]}, "run_times": ["r²SCAN relaxation of the perfect supercell, in our DFT code (120 atoms): 64 s on 16 vCPUs (AMD EPYC).", "r²SCAN single points at the full cutoff, on the fine mesh with a search for lower electronic states, and on the coarse mesh, in our DFT code, 7 runs (120 to 121 atoms): 31 to 53 s each on one H100.", "single points in PBEsol, RPBE, optB86b-vdW, in our DFT code, 2 runs (120 to 121 atoms): 10 to 76 s each on one H100.", "relaxations of a reference crystal or molecule in each functional, in our DFT code, 8 runs (2 to 8 atoms): 6 to 86 s each on 8 vCPUs (AMD EPYC).", "a search for forms and paths with the learned potential PET-OMat-S 1.0, which only proposes structures (121 atoms): 754 s on 8 vCPUs (AMD EPYC).", "a stretch of the search for the lowest path, which is many r²SCAN relaxations and elastic bands, in our DFT code, 2 runs (121 atoms): 433 to 2,034 s each on one H100.", "a search for forms and paths with the learned potential PET-MAD-S 1.6, which only proposes structures (121 atoms): 3,374 s on 8 vCPUs (AMD EPYC)."]}